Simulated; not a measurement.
{"formula": "Sr7Ru4O19", "space_group": "C2/m", "property": "a calculation that gave no result", "of": {"calculation": "the electrons' response", "settings": {"functional": "hse06"}}, "method": {"name": "the electrons' response in HSE06, for the crystal as relaxed in r²SCAN", "program": "dft"}, "notes": ["The remaining notes are on the crystal's structure and ground state.", "Without a U, r²SCAN can turn an insulating oxide or halide with moments into a metal.", "r²SCAN can give a metal moments that are too large, or that the real one lacks, and can choose the wrong order."], "caution": "The crystal's structure or ground state is in some doubt; see the notes after the results.", "structure": {"cell": {"a": 13.576, "b": 5.548, "c": 10.345, "beta": 98.58}, "sites": [["Sr", "2a", 0, 0, 0], ["Sr", "4i", 0.0793, 0, 0.6687], ["Sr", "4i", 0.2988, 0, 0.9086], ["Sr", "4i", 0.3616, 0, 0.5495], ["Ru", "4i", 0.1729, 0, 0.2847], ["Ru", "4i", 0.4634, 0, 0.1783], ["O", "2b", 0, 0.5, 0], ["O", "4i", 0.1042, 0, 0.433], ["O", "4i", 0.1989, 0, 0.119], ["O", "4i", 0.4513, 0, 0.355], ["O", "8j", 0.0704, 0.2551, 0.216], ["O", "8j", 0.1276, 0.2558, 0.8748], ["O", "8j", 0.2405, 0.2605, 0.6518]], "relaxed_in": "r²SCAN", "starting_structure": "a guess, made by putting other elements into another crystal's structure, and relaxing or resizing it with learned potentials"}, "ground_state": {"method": "r²SCAN", "program": "dft", "energy_above_hull_meV_per_atom": 0, "magnetic_order": "antiferromagnetic"}, "notes_on_the_results": {"notes": ["It was stopped before it finished.", "The remaining notes are on the crystal's structure and ground state.", "The ground state leaves out spin–orbit coupling, which is strong on Ru, and can change or remove the moments, and with them the order and any gap."]}, "run_times": {"this_calculation": ["HSE06 single point (60 atoms, 12 k-points, spin-polarised): 2.7 min on 16 vCPUs (AMD EPYC).", "HSE06 DFPT permittivity and Born charges with their ground state, unfinished (60 atoms, 12 k-points, spin-polarised): 11 h on 32 vCPUs (AMD EPYC).", "Together these used 353 vCPU-hours."]}}